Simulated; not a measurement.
{"formula": "Hf5Rh6Pd", "space_group": "Immm", "property": "Bader charges", "method": {"name": "r²SCAN, with Bader's analysis of the density", "program": "our DFT code", "known_error": "In our tests on over 100 crystals, our DFT code's and VASP's mean charges of an element differed by 0.01 e in the median, and by about 0.3 e at most, in perchlorates, where our DFT code's match a calculation with all the electrons."}, "notes": ["Sites are numbered by element in the order of the structure's list, and are given only where an element's atoms differ by 0.05 e or more.", "A Bader charge is not an oxidation state: in a salt it's usually smaller, and in an alloy it also counts how the atoms share the space.", "Our own script averages the atoms' charges, and gives any maximum of the density on a bond between two like atoms of a non-metal or metalloid to those atoms.", "Electrons between the atoms, as in an electride, count as an atom's unless the density has a maximum there.", "The values leave out spin–orbit coupling."], "structure": {"cell": {"a": 4.407, "b": 6.93, "c": 13.071}, "sites": [["Hf", "2a", 0, 0, 0], ["Hf", "4i", 0, 0, 0.3592], ["Hf", "4j", 0.5, 0, 0.1784], ["Rh", "4h", 0, 0.2825, 0.5], ["Rh", "8l", 0, 0.2318, 0.1705], ["Pd", "2d", 0.5, 0, 0.5]], "relaxed_in": "r²SCAN", "starting_structure": "a guess, made by putting other elements into another crystal's structure, and relaxing or resizing it with learned potentials"}, "values": {"mean_charges_e": {"Hf": 1.7, "Rh": -1.31, "Pd": -0.63}, "charges_of_unlike_sites_e": {"Hf1": 1.67, "Hf2": 1.74, "Hf3": 1.66, "Rh1": -1.25, "Rh2": -1.34}, "mean_basin_volumes_Å3": {"Hf": 12.7, "Rh": 19.7, "Pd": 17.9}}, "ground_state": {"method": "r²SCAN", "program": "our DFT code", "energy_above_hull_meV_per_atom": 13, "magnetic_order": "none"}, "run_times": {"this_property": ["Our DFT code, r²SCAN single point with Bader charges (12 atoms, 480 k-points): 21 s on 16 vCPUs (Intel Xeon)."]}}